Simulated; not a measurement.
{"material": "I23 Bi₁₂GeO₂₀(100) on F-43m GaN(100)", "family": "junctions of semiconductors and insulators", "design": {"substrate": "GaN F-43m", "film": "Bi12GeO20", "fit": 1}, "method": "One abrupt interface between two stoichiometric slabs in vacuum, at 0 K, with the film strained to the substrate. Indices are on the axes of each space group's standard setting. Each crystal was relaxed beforehand in r²SCAN+rVV10 in VASP. The learned potential PET-MAD ranked its faces and endings, and with D3 chose the arrangement, and but for magnetic metals and some other magnets set the film's thinning and inner displacements and each slab's far face, which DFT holds as they are. r²SCAN+rVV10 in our DFT code (PAW, 480 eV, dipole correction) relaxed up to 6 Å on each side of the interface, and the same atoms of each slab alone, for up to three pairs of endings. The values are those of the pair with the highest work of separation less the cost of its two cuts, which is the potential's less what the bare slabs gain in DFT. Band edges are those of the unstrained bulk crystals in HSE06, plus any spin–orbit shift, lined up by the atoms' potentials in each slab's middle, and followed to the interface along any field there. The spin–orbit shifts of Bi₁₂GeO₂₀ are HSE06's own, on that build. They're how far the whole zone's edges move, against the mean potential, when the coupling is turned on. The spin–orbit shifts of GaN are from r²SCAN in VASP.", "check_against_measurements": {"summary": "The valence offsets were compared with published measurements on 103 pairs, whatever face was measured, and the conduction offsets on 40, many of them derived from measured gaps. They were 0.91 and 0.93 eV off (root mean square). Half of the valence offsets were within 0.38 eV, but 19 missed by over 1 eV, and the worst by 3.9 eV. Sorted afterwards, those with a face that is said to be made neutral by a partly filled plane, or with a warning of a field, did no better than predicting no change, and those with a gap of over 6 eV were about 1.2 eV off. The work and the dipole are unchecked. About a fifth of the library was added after this comparison: most of its magnets, ordered alloys and semimetals, every crystal of over 24 atoms, and those with Pr, Nd or a noble gas.", "properties": {"valence offset": {"bar": "missed, with a mean error in a change of 0.92 eV, against a bar of 0.35 and 1.76 for predicting no change", "least_change_taken_as_resolved": "0.95 eV"}, "conduction offset": {"bar": "missed, with a mean error in a change of 0.70 eV, against a bar of 0.35 and 1.42 for predicting no change", "least_change_taken_as_resolved": "0.95 eV"}}}, "known_limit": "Our DFT code often warns that a k-mesh, which is shifted off Γ, lacks the crystal's symmetry. For 107 bulk crystals with that warning, the HSE06 gaps were within 0.1 eV of VASP's. Its effect on the slabs is untested.", "warnings": ["Only those faces of Bi₁₂GeO₂₀ that have small cells were tried, so it may have one of lower energy.", "Nothing tests how far the two crystals would react in time, or whether this interface could be grown. Other faces, endings or oxygen contents can give very different values."], "caution": "Some of these results are doubtful; see the notes after them.", "substrate": {"formula": "GaN", "space_group": "F-43m", "lattice_lengths_A": [4.497, 4.497, 4.497], "face": "(100)", "cells_in_the_ending": 2, "outer_planes_before_relaxing": "N, Ga₂ at 1.1 Å, N₂ at 2.2 Å", "on_the_relaxed_bare_face": "each element's outermost atom lies at a depth of 0.0 Å for N and 1.2 Å for Ga", "hse06_gap_eV": 3.0, "r2scan_rvv10_gap_without_spin_orbit_coupling_eV": 2.14, "spin_orbit_coupling_included": true, "bare_ionisation_energy_eV": null, "bare_electron_affinity_eV": null}, "film": {"formula": "Bi12GeO20", "space_group": "I23", "lattice_lengths_A": [10.113, 10.113, 10.113], "face": "(100)", "cells_in_the_ending": 1, "outer_planes_before_relaxing": "O₂, Bi₄O₂ at 0.5 Å, O₄ at 1.2 Å, Bi₄O₂ at 1.8 Å", "on_the_relaxed_bare_face": "each element's outermost atom lies at a depth of 0.0 Å for Bi, 0.3 Å for O and 3.9 Å for Ge", "note": "The lattice lengths are the unstrained crystal's, and the bare levels the strained film's.", "hse06_gap_eV": 3.22, "r2scan_rvv10_gap_without_spin_orbit_coupling_eV": 2.82, "spin_orbit_coupling_included": true, "bare_ionisation_energy_eV": 5.65, "bare_electron_affinity_eV": 2.43}, "fit": "1 cell of Bi₁₂GeO₂₀(100) on 10 of GaN(100), with [001] along [02-1], in 101.1 Å² and 312 atoms; the film is strained by −0.6% and −0.6% in the plane and +0.4% along its normal", "values": {"valence_offset_eV": -0.42, "conduction_offset_eV": -0.21, "work_of_separation_J_per_m2": null, "shortest_distance_across_A": 1.84, "interface_dipole_eV": null, "alignment": "staggered (type II), with the lower conduction edge in Bi₁₂GeO₂₀ and the higher valence edge in GaN"}, "standard_errors": {}, "definitions": {"valence_offset_eV": "The film's valence edge less the substrate's.", "conduction_offset_eV": "The film's conduction edge less the substrate's.", "work_of_separation_J_per_m2": "The energy to part the interface into two relaxed slabs, with the film still strained.", "shortest_distance_across_A": "The shortest distance between an atom of the substrate and one of the film.", "interface_dipole_eV": "How far joining raises the film's levels against the substrate's, from where a common vacuum level puts them."}, "search": ["GaN(100) is made neutral by a partly filled outer plane, and ends, before relaxing and in 2 cells of its face, in N, Ga₂ at 1.1 Å, N₂ at 2.2 Å", "Bi₁₂GeO₂₀ ends, before relaxing and in one cell of its face, in O₂, Bi₄O₂ at 0.5 Å, O₄ at 1.2 Å, Bi₄O₂ at 1.8 Å", "Bi₁₂GeO₂₀ is chiral, and the search may have laid it in either hand"], "other_endings": null, "bonding": "shortest distance across 1.84 Å (O–Ga, the film's atom first); contacts within 1.17 times their covalent radii and 0.7 Å of both atoms' shortest: O–Ga 8.9 per nm² at 1.84–2.02 Å, Bi–N 5.9 per nm² at 2.08–2.37 Å", "structure": {"cell_A": [[-3.18, 9.539, 0.0], [-9.539, -3.18, 0.0], [0.0, 0.0, 56.0]], "symbols": "N Ga Ga N N Ga Ga N N Ga Ga N N Ga Ga N N Ga Ga N N Ga Ga N N Ga Ga N N Ga Ga N N Ga Ga N N Ga Ga N N Ga Ga N N Ga Ga N N Ga Ga N N Ga Ga N N Ga Ga N N Ga Ga N N Ga Ga N N Ga Ga N N Ga Ga N N Ga Ga N N Ga Ga N N Ga Ga N N Ga Ga N N Ga Ga N N Ga Ga N N Ga Ga N N Ga Ga N N Ga Ga N N Ga Ga N N Ga Ga N N Ga Ga N N Ga Ga N N Ga Ga N N Ga Ga N N Ga Ga N N Ga Ga N N Ga Ga N N Ga Ga N N Ga Ga N N Ga Ga N N Ga Ga N N Ga Ga N N Ga Ga N N Ga Ga N N Ga Ga N O O Bi Bi O O Ge O O Bi Bi O O O O Bi Bi Bi Bi O O O O O O O O Bi Bi Bi Bi O O O O Bi Bi O O Ge O O Bi Bi O O O O Bi Bi Bi Bi O O O O O O O O Bi Bi Bi Bi O O O O Bi Bi O O Ge O O Bi Bi O O O O Bi Bi Bi Bi O O O O O O O O Bi Bi Bi Bi O O O O Bi Bi O O Ge O O Bi Bi O O O O Bi Bi Bi Bi O O O O O O O O Bi Bi Bi Bi O O", "substrate_atoms": 180, "positions_from_the_learned_potential_A": [[-6.42, 1.59, 7.45], [-9.53, 3.44, 8.66], [-6.35, 2.92, 8.67], [-4.77, 3.18, 9.77], [-7.95, 3.18, 9.77], [-4.75, 1.59, 10.91], [-4.79, 4.77, 10.9], [-6.36, 1.59, 12.01], [-6.36, 4.77, 12.02], [-3.18, 3.18, 13.14], [-6.36, 3.18, 13.14], [-4.77, 3.18, 14.27], [-7.95, 3.18, 14.27], [-7.95, 4.77, 15.39], [-7.95, 1.59, 15.39], [-6.36, 1.59, 16.52], [-6.36, 4.77, 16.52], [-9.54, 3.18, 17.64], [-6.36, 3.18, 17.64], [-4.77, 3.18, 18.76], [-7.95, 3.18, 18.76], [-4.77, 1.59, 19.89], [-4.77, 4.77, 19.89], [-6.36, 1.59, 21.01], [-6.36, 4.77, 21.01], [-9.53, 3.18, 22.13], [-6.35, 3.18, 22.13], [-4.76, 3.15, 23.25], [-7.95, 3.18, 23.25], [-7.94, 4.77, 24.36], [-7.94, 1.6, 24.38], [-6.36, 1.57, 25.48], [-6.35, 4.73, 25.45], [-6.41, 0.03, 26.67], [-6.33, 3.11, 26.64], [-7.88, 3.28, 27.75], [-9.6, 4.77, 7.45], [-9.53, -2.92, 8.66], [-9.53, 6.1, 8.67], [-7.95, 6.36, 9.77], [-11.13, 6.36, 9.77], [-7.93, 4.77, 10.91], [-4.79, -1.59, 10.9], [-9.54, 4.77, 12.01], [-6.36, -1.59, 12.02], [-6.36, 6.36, 13.14], [-9.54, 6.36, 13.14], [-7.95, 6.36, 14.27], [-11.13, 6.36, 14.27], [-7.95, -1.59, 15.39], [-11.13, 4.77, 15.39], [-9.54, 4.77, 16.52], [-6.36, -1.59, 16.52], [0.0, 0.0, 17.64], [-9.54, 6.36, 17.64], [-7.95, 6.36, 18.76], [-11.13, 6.36, 18.76], [-7.95, 4.77, 19.89], [-7.95, 7.95, 19.89], [-9.54, 4.77, 21.01], [-6.36, -1.59, 21.01], [-0.01, 0.0, 22.12], [-9.54, 6.36, 22.13], [-7.95, 6.36, 23.25], [-11.14, 6.37, 23.25], [-8.01, -1.56, 24.35], [-11.14, 4.75, 24.34], [-9.53, 4.77, 25.49], [-6.39, -1.57, 25.46], [-9.43, 3.19, 26.68], [-9.88, 6.38, 26.42], [-11.19, 6.4, 27.71], [-9.6, -1.59, 7.45], [-3.17, 3.44, 8.66], [-9.53, -0.26, 8.67], [-7.95, -0.0, 9.77], [-1.59, 3.18, 9.77], [-7.93, -1.59, 10.91], [-7.97, 1.59, 10.9], [-9.54, -1.59, 12.01], [-9.54, 1.59, 12.02], [-6.36, -0.0, 13.14], [-9.54, -0.0, 13.14], [-7.95, -0.0, 14.27], [-1.59, 3.18, 14.27], [-1.59, 4.77, 15.39], [-1.59, 1.59, 15.39], [-9.54, -1.59, 16.52], [-9.54, 1.59, 16.52], [-3.18, 3.18, 17.64], [-9.54, 0.0, 17.64], [-7.95, -0.0, 18.76], [-1.59, 3.18, 18.76], [-7.95, -1.59, 19.89], [-7.95, 1.59, 19.89], [-9.54, -1.59, 21.01], [-9.54, 1.59, 21.01], [-3.17, 3.18, 22.13], [-9.55, 0.0, 22.13], [-7.96, 0.02, 23.24], [-1.59, 3.18, 23.26], [-11.1, 1.58, 24.39], [-1.61, 1.6, 24.4], [-9.57, -1.56, 25.52], [-9.51, 1.63, 25.51], [-0.03, 0.01, 26.6], [-9.5, 0.07, 26.68], [-1.57, 3.24, 27.77], [-3.24, 4.77, 7.45], [-6.35, 6.62, 8.66], [-3.17, 6.1, 8.67], [-11.13, 3.18, 9.77], [-4.77, 6.36, 9.77], [-11.11, 1.59, 10.91], [-11.15, 4.77, 10.9], [-3.18, 4.77, 12.01], [-3.18, 7.95, 12.02], [-9.54, 3.18, 13.14], [-3.18, 6.36, 13.14], [-11.13, 3.18, 14.27], [-4.77, 6.36, 14.27], [-4.77, 7.95, 15.39], [-4.77, 4.77, 15.39], [-3.18, 4.77, 16.52], [-3.18, 7.95, 16.52], [-6.36, 6.36, 17.64], [-3.18, 6.36, 17.64], [-11.13, 3.18, 18.76], [-4.77, 6.36, 18.76], [-1.59, 4.77, 19.89], [-11.13, 4.77, 19.89], [-3.18, 4.77, 21.01], [-3.18, 7.95, 21.01], [-6.36, 6.36, 22.13], [-3.17, 6.36, 22.13], [-11.12, 3.17, 23.25], [-4.76, 6.35, 23.25], [-4.75, 7.97, 24.33], [-4.72, 4.73, 24.34], [-3.15, 4.74, 25.5], [-3.18, 7.96, 25.47], [-3.2, 3.14, 26.69], [-3.15, 6.35, 26.57], [-4.72, 6.32, 27.66], [-6.42, 7.95, 7.45], [-6.35, 0.26, 8.66], [-3.17, -0.26, 8.67], [-1.59, -0.0, 9.77], [-4.77, 0.0, 9.77], [-4.75, 7.95, 10.91], [-1.61, 1.59, 10.9], [-6.36, 7.95, 12.01], [-3.18, 1.59, 12.02], [-3.18, 9.54, 13.14], [-3.18, -0.0, 13.14], [-1.59, -0.0, 14.27], [-4.77, -0.0, 14.27], [-4.77, 1.59, 15.39], [-7.95, 7.95, 15.39], [-6.36, 7.95, 16.52], [-3.18, 1.59, 16.52], [-6.36, -0.0, 17.64], [-3.18, 0.0, 17.64], [-1.59, 0.0, 18.76], [-4.77, 0.0, 18.76], [-4.77, 7.95, 19.89], [-1.59, 1.59, 19.89], [-6.36, 7.95, 21.01], [-3.18, 1.59, 21.01], [-6.36, 0.0, 22.13], [-3.19, 0.0, 22.13], [-1.6, 0.02, 23.25], [-4.77, -0.01, 23.25], [-4.77, 1.57, 24.39], [-7.97, 7.94, 24.36], [-6.37, 7.95, 25.47], [-3.19, 1.55, 25.54], [-6.01, 6.33, 26.38], [-3.28, -0.03, 26.69], [-4.83, -0.18, 27.73], [-7.52, 2.56, 48.55], [-4.91, 1.03, 48.55], [-3.65, 4.25, 47.32], [-8.78, -0.65, 47.32], [-9.56, 4.78, 47.64], [-6.06, 8.35, 47.63], [-6.21, 1.8, 47.71], [-7.36, -2.1, 47.14], [-5.07, 5.7, 47.14], [-2.88, 0.84, 47.71], [-9.54, 2.76, 47.71], [-5.46, 3.01, 46.63], [-6.97, 0.59, 46.63], [-0.72, 1.04, 46.46], [-2.16, 5.74, 46.46], [-5.09, -1.29, 46.01], [-7.34, 4.89, 46.01], [-10.88, 5.65, 46.05], [-4.72, 7.48, 46.05], [-3.67, 0.63, 45.73], [-8.75, 2.97, 45.73], [-3.05, 3.38, 45.38], [-9.38, 0.23, 45.38], [-6.57, 7.06, 45.13], [-9.03, 6.08, 45.13], [-4.15, 5.9, 44.42], [-8.28, -2.29, 44.43], [-7.87, 1.42, 44.45], [-4.56, 2.18, 44.45], [-2.15, 5.24, 44.4], [-0.74, 1.54, 44.4], [-6.84, 4.19, 44.05], [-5.59, -0.59, 44.05], [-4.32, 8.87, 43.64], [-11.28, 4.27, 43.64], [-6.9, -1.88, 42.8], [-5.53, 5.47, 42.8], [-3.37, 1.33, 42.77], [-9.06, 2.27, 42.77], [-3.04, 8.16, 42.64], [-4.22, 3.88, 42.52], [-8.21, -0.28, 42.52], [-8.97, 4.33, 42.49], [-3.46, -0.74, 42.49], [-11.94, 6.27, 41.62], [-3.67, 6.86, 41.62], [-7.11, 4.12, 41.29], [-5.32, -0.52, 41.29], [-1.89, 5.15, 40.87], [-1.0, 1.63, 40.87], [-4.6, 2.5, 40.81], [-7.84, 1.1, 40.81], [-10.08, 3.73, 40.66], [-2.35, -0.13, 40.66], [-9.11, 6.26, 40.14], [-6.5, 6.88, 40.14], [-9.75, 0.74, 40.07], [-2.68, 2.85, 40.07], [-7.46, -0.69, 39.56], [-4.97, 4.29, 39.56], [-4.75, 7.75, 39.39], [-10.86, 5.38, 39.4], [-5.34, -1.29, 39.35], [-7.1, 4.89, 39.35], [-0.52, 1.0, 38.93], [-2.37, 5.77, 38.93], [-7.52, 2.42, 38.59], [-4.91, 1.18, 38.59], [-3.72, 4.48, 37.72], [-8.71, -0.89, 37.72], [-9.73, 4.51, 37.69], [-5.88, 8.63, 37.69], [-6.21, 1.8, 37.57], [-10.58, 7.06, 37.44], [-5.03, 6.08, 37.44], [-2.61, 1.15, 37.41], [-9.82, 2.44, 37.41], [-5.58, 3.09, 36.54], [-6.85, 0.5, 36.54], [-0.75, 0.94, 36.21], [-2.14, 5.84, 36.21], [-5.07, -1.21, 35.79], [-7.36, 4.81, 35.79], [-10.96, 5.68, 35.73], [-4.66, 7.46, 35.74], [-3.72, 0.55, 35.58], [-8.71, 3.04, 35.58], [-2.76, 3.08, 35.06], [-9.68, 0.52, 35.06], [-6.57, 7.1, 34.99], [-9.04, 6.03, 34.99], [-4.28, 5.67, 34.48], [-8.15, -2.07, 34.48], [-7.93, 1.39, 34.32], [-4.5, 2.2, 34.32], [-2.16, 5.07, 34.27], [-0.74, 1.71, 34.27], [-6.95, 4.2, 33.83], [-5.56, -0.57, 33.87], [-4.26, 8.87, 33.52], [-11.3, 4.28, 33.53], [-6.93, -1.79, 32.7], [-5.53, 5.44, 32.7], [-3.45, 1.39, 32.58], [-9.06, 2.25, 32.68], [-3.02, 8.14, 32.48], [-4.3, 3.81, 32.36], [-8.14, -0.15, 32.37], [-9.08, 4.28, 32.17], [-3.28, -0.68, 32.22], [-11.68, 6.09, 31.45], [-3.86, 6.89, 31.56], [-7.22, 3.75, 31.08], [-5.08, -0.08, 31.04], [-2.19, 4.64, 29.39], [-1.06, 1.61, 29.45], [-4.69, 2.19, 30.88], [-8.42, 1.43, 30.72], [-9.92, 3.12, 30.44], [-2.12, 0.02, 30.6], [-9.0, 5.63, 29.6], [-6.74, 7.28, 29.86], [-10.25, 0.42, 30.52], [-2.95, 2.56, 29.86], [-7.96, 0.03, 27.67], [-4.79, 3.18, 27.63], [-4.72, 7.72, 29.37], [-10.99, 4.96, 29.33], [-5.48, -1.35, 29.35], [-7.11, 4.71, 29.15], [-1.63, -0.02, 27.67], [-11.09, 3.19, 27.63]], "relaxed_positions_A": [[-6.42, 1.59, 7.45], [-9.53, 3.44, 8.66], [-6.35, 2.92, 8.67], [-4.77, 3.18, 9.77], [-7.95, 3.18, 9.77], [-4.75, 1.59, 10.91], [-4.79, 4.77, 10.9], [-6.36, 1.59, 12.01], [-6.36, 4.77, 12.02], [-3.18, 3.18, 13.14], [-6.36, 3.18, 13.14], [-4.77, 3.18, 14.27], [-7.95, 3.18, 14.27], [-7.95, 4.77, 15.39], [-7.95, 1.59, 15.39], [-6.36, 1.59, 16.52], [-6.36, 4.77, 16.52], [-9.54, 3.18, 17.64], [-6.36, 3.18, 17.64], [-4.77, 3.18, 18.76], [-7.95, 3.18, 18.76], [-4.77, 1.59, 19.89], [-4.77, 4.77, 19.89], [-6.36, 1.59, 21.01], [-6.36, 4.77, 21.01], [-9.54, 3.18, 22.13], [-6.36, 3.18, 22.14], [-4.76, 3.15, 23.25], [-7.95, 3.18, 23.26], [-7.96, 4.76, 24.39], [-7.95, 1.58, 24.38], [-6.36, 1.52, 25.47], [-6.35, 4.72, 25.48], [-6.43, -0.01, 26.68], [-6.31, 3.04, 26.63], [-7.83, 3.12, 27.8], [-9.6, 4.77, 7.45], [-9.53, -2.92, 8.66], [-9.53, 6.1, 8.67], [-7.95, 6.36, 9.77], [-11.13, 6.36, 9.77], [-7.93, 4.77, 10.91], [-4.79, -1.59, 10.9], [-9.54, 4.77, 12.01], [-6.36, -1.59, 12.02], [-6.36, 6.36, 13.14], [-9.54, 6.36, 13.14], [-7.95, 6.36, 14.27], [-11.13, 6.36, 14.27], [-7.95, -1.59, 15.39], [-11.13, 4.77, 15.39], [-9.54, 4.77, 16.52], [-6.36, -1.59, 16.52], [0.0, 0.0, 17.64], [-9.54, 6.36, 17.64], [-7.95, 6.36, 18.76], [-11.13, 6.36, 18.76], [-7.95, 4.77, 19.89], [-7.95, 7.95, 19.89], [-9.54, 4.77, 21.01], [-6.36, -1.59, 21.01], [-0.0, 0.0, 22.13], [-9.54, 6.36, 22.14], [-7.96, 6.35, 23.26], [-11.13, 6.36, 23.26], [-7.98, -1.59, 24.4], [-11.11, 4.76, 24.38], [-9.53, 4.75, 25.53], [-6.38, -1.63, 25.53], [-9.38, 3.18, 26.71], [-9.76, 6.33, 26.64], [-11.34, 6.43, 27.68], [-9.6, -1.59, 7.45], [-3.17, 3.44, 8.66], [-9.53, -0.26, 8.67], [-7.95, -0.0, 9.77], [-1.59, 3.18, 9.77], [-7.93, -1.59, 10.91], [-7.97, 1.59, 10.9], [-9.54, -1.59, 12.01], [-9.54, 1.59, 12.02], [-6.36, 0.0, 13.14], [-9.54, 0.0, 13.14], [-7.95, 0.0, 14.27], [-1.59, 3.18, 14.27], [-1.59, 4.77, 15.39], [-1.59, 1.59, 15.39], [-9.54, -1.59, 16.52], [-9.54, 1.59, 16.52], [-3.18, 3.18, 17.64], [-9.54, 0.0, 17.64], [-7.95, 0.0, 18.76], [-1.59, 3.18, 18.76], [-7.95, -1.59, 19.89], [-7.95, 1.59, 19.89], [-9.54, -1.59, 21.01], [-9.54, 1.59, 21.01], [-3.17, 3.18, 22.13], [-9.54, -0.0, 22.14], [-7.96, -0.01, 23.26], [-1.6, 3.19, 23.26], [-11.1, 1.59, 24.4], [-1.63, 1.61, 24.39], [-9.59, -1.54, 25.5], [-9.52, 1.63, 25.52], [-0.09, 0.03, 26.55], [-9.51, 0.06, 26.67], [-1.58, 3.24, 27.76], [-3.24, 4.77, 7.45], [-6.35, 6.62, 8.66], [-3.17, 6.1, 8.67], [-11.13, 3.18, 9.77], [-4.77, 6.36, 9.77], [-11.11, 1.59, 10.91], [-11.15, 4.77, 10.9], [-3.18, 4.77, 12.01], [-3.18, 7.95, 12.02], [-9.54, 3.18, 13.14], [-3.18, 6.36, 13.14], [-11.13, 3.18, 14.27], [-4.77, 6.36, 14.27], [-4.77, 7.95, 15.39], [-4.77, 4.77, 15.39], [-3.18, 4.77, 16.52], [-3.18, 7.95, 16.52], [-6.36, 6.36, 17.64], [-3.18, 6.36, 17.64], [-11.13, 3.18, 18.76], [-4.77, 6.36, 18.76], [-1.59, 4.77, 19.89], [-11.13, 4.77, 19.89], [-3.18, 4.77, 21.01], [-3.18, 7.95, 21.01], [-6.37, 6.35, 22.13], [-3.17, 6.36, 22.13], [-11.12, 3.18, 23.26], [-4.77, 6.35, 23.25], [-4.77, 7.97, 24.33], [-4.73, 4.73, 24.36], [-3.15, 4.75, 25.51], [-3.2, 7.96, 25.45], [-3.21, 3.15, 26.68], [-3.15, 6.37, 26.59], [-4.71, 6.33, 27.69], [-6.42, 7.95, 7.45], [-6.35, 0.26, 8.66], [-3.17, -0.26, 8.67], [-1.59, -0.0, 9.77], [-4.77, 0.0, 9.77], [-4.75, 7.95, 10.91], [-1.61, 1.59, 10.9], [-6.36, 7.95, 12.01], [-3.18, 1.59, 12.02], [-3.18, 9.54, 13.14], [-3.18, 0.0, 13.14], [-1.59, 0.0, 14.27], [-4.77, 0.0, 14.27], [-4.77, 1.59, 15.39], [-7.95, 7.95, 15.39], [-6.36, 7.95, 16.52], [-3.18, 1.59, 16.52], [-6.36, 0.0, 17.64], [-3.18, 0.0, 17.64], [-1.59, 0.0, 18.76], [-4.77, 0.0, 18.76], [-4.77, 7.95, 19.89], [-1.59, 1.59, 19.89], [-6.36, 7.95, 21.01], [-3.18, 1.59, 21.01], [-6.37, -0.0, 22.14], [-3.19, -0.0, 22.13], [-1.6, 0.02, 23.25], [-4.78, -0.03, 23.26], [-4.77, 1.56, 24.38], [-7.99, 7.92, 24.39], [-6.38, 7.95, 25.49], [-3.2, 1.56, 25.53], [-6.02, 6.34, 26.39], [-3.3, -0.01, 26.69], [-4.85, -0.12, 27.75], [-7.54, 2.59, 48.52], [-4.93, 1.05, 48.51], [-3.67, 4.28, 47.29], [-8.8, -0.63, 47.29], [-9.58, 4.8, 47.61], [-6.08, 8.38, 47.6], [-6.24, 1.82, 47.67], [-7.38, -2.07, 47.11], [-5.09, 5.72, 47.11], [-2.91, 0.86, 47.68], [-9.56, 2.78, 47.68], [-5.48, 3.03, 46.6], [-6.99, 0.61, 46.6], [-0.75, 1.07, 46.43], [-2.18, 5.76, 46.43], [-5.11, -1.27, 45.97], [-7.36, 4.92, 45.97], [-10.91, 5.68, 46.02], [-4.74, 7.51, 46.02], [-3.7, 0.65, 45.7], [-8.78, 2.99, 45.7], [-3.08, 3.4, 45.35], [-9.4, 0.25, 45.35], [-6.6, 7.08, 45.09], [-9.06, 6.1, 45.1], [-4.17, 5.92, 44.39], [-8.3, -2.27, 44.39], [-7.89, 1.44, 44.42], [-4.58, 2.2, 44.42], [-2.17, 5.27, 44.37], [-0.76, 1.56, 44.37], [-6.86, 4.21, 44.02], [-5.61, -0.56, 44.02], [-4.35, 8.89, 43.6], [-11.31, 4.29, 43.6], [-6.92, -1.85, 42.77], [-5.56, 5.5, 42.77], [-3.4, 1.36, 42.74], [-9.08, 2.29, 42.74], [-3.06, 8.18, 42.61], [-4.24, 3.9, 42.49], [-8.23, -0.26, 42.49], [-9.0, 4.36, 42.46], [-3.48, -0.71, 42.46], [-11.97, 6.3, 41.58], [-3.69, 6.89, 41.58], [-7.13, 4.14, 41.26], [-5.35, -0.49, 41.26], [-1.91, 5.18, 40.83], [-1.03, 1.65, 40.83], [-4.62, 2.52, 40.78], [-7.86, 1.12, 40.78], [-10.1, 3.76, 40.63], [-2.38, -0.11, 40.63], [-9.14, 6.28, 40.1], [-6.52, 6.9, 40.1], [-9.77, 0.77, 40.04], [-2.7, 2.88, 40.04], [-7.49, -0.67, 39.52], [-4.99, 4.32, 39.52], [-4.77, 7.78, 39.36], [-10.88, 5.41, 39.36], [-5.36, -1.27, 39.31], [-7.12, 4.92, 39.31], [-0.55, 1.03, 38.89], [-2.39, 5.8, 38.89], [-7.54, 2.45, 38.56], [-4.94, 1.2, 38.56], [-3.74, 4.51, 37.69], [-8.74, -0.86, 37.69], [-9.76, 4.54, 37.66], [-5.9, 8.65, 37.66], [-6.24, 1.82, 37.53], [-10.6, 7.08, 37.41], [-5.05, 6.1, 37.41], [-2.64, 1.18, 37.38], [-9.84, 2.47, 37.38], [-5.61, 3.12, 36.51], [-6.87, 0.53, 36.51], [-0.77, 0.96, 36.18], [-2.17, 5.87, 36.18], [-5.09, -1.18, 35.76], [-7.39, 4.83, 35.76], [-10.98, 5.7, 35.7], [-4.68, 7.48, 35.7], [-3.74, 0.58, 35.55], [-8.74, 3.07, 35.55], [-2.78, 3.11, 35.02], [-9.7, 0.54, 35.02], [-6.59, 7.13, 34.96], [-9.06, 6.06, 34.96], [-4.31, 5.69, 34.44], [-8.17, -2.04, 34.44], [-7.95, 1.42, 34.28], [-4.52, 2.23, 34.28], [-2.18, 5.09, 34.23], [-0.76, 1.74, 34.24], [-7.02, 4.25, 33.78], [-5.58, -0.54, 33.84], [-4.29, 8.87, 33.48], [-11.31, 4.33, 33.47], [-6.97, -1.73, 32.67], [-5.57, 5.49, 32.64], [-3.44, 1.44, 32.56], [-9.01, 2.32, 32.63], [-3.03, 8.19, 32.43], [-4.35, 3.85, 32.34], [-8.15, -0.1, 32.35], [-9.05, 4.35, 32.24], [-3.29, -0.64, 32.21], [-11.77, 6.21, 31.42], [-3.84, 6.91, 31.49], [-7.2, 4.13, 31.03], [-5.05, -0.0, 31.02], [-2.13, 4.69, 29.37], [-1.02, 1.64, 29.42], [-4.66, 2.23, 30.84], [-8.32, 1.56, 30.63], [-9.72, 3.25, 30.37], [-2.15, 0.04, 30.55], [-8.81, 5.84, 28.35], [-6.65, 7.27, 29.84], [-10.08, 0.52, 30.35], [-2.84, 2.65, 29.99], [-7.98, -0.01, 27.68], [-4.78, 3.18, 27.65], [-4.63, 7.79, 29.35], [-10.85, 5.11, 29.24], [-5.38, -1.35, 29.34], [-6.96, 4.72, 28.97], [-1.67, 0.02, 27.66], [-11.08, 3.26, 27.66]], "largest_force_eV_per_A": 0.048}, "notes_on_the_results": {"warnings": ["Alone, the slab of GaN has states deep in its gap, as a face that isn't fully reconstructed does. Its bare levels, the dipole and the work may therefore be far from a real surface's, and so may the line-up where the crystals hardly bond.", "The joined cell has rearranged, moving an atom of O in Bi₁₂GeO₂₀ by 2.1 Å, and another search could end elsewhere.", "The crystals have begun to react or mix, and the values include that. These atoms have lost at least half of their shortest bonds to their own crystal, and are bonded to the other: 2 O of Bi₁₂GeO₂₀ (from Bi to Ga).", "Alone, the slab of Bi₁₂GeO₂₀ has rearranged, moving an atom of O by 2.0 Å. Its bare levels are that slab's, and the work is measured against it.", "The comparison with measurements had no search of the whole zone, and took every spin–orbit shift from r²SCAN, so it doesn't test how the edges of Bi₁₂GeO₂₀ are found here."], "why_null": "Values of bare_ionisation_energy_eV, bare_electron_affinity_eV, work_of_separation_J_per_m2, interface_dipole_eV and other_endings that aren't known to be sound are left out."}, "run_times": ["structure search with the learned potential PET-MAD and D3 (312 atoms): 1,685 s on 16 vCPUs (Intel Xeon).", "r²SCAN+rVV10 potentials and edges of a bulk crystal in our DFT code, 2 runs (2 to 33 atoms): 6 to 10 s each on 16 vCPUs (AMD EPYC).", "HSE06 band edges of a bulk crystal in our DFT code (2 atoms): 4 s on 16 vCPUs (AMD EPYC).", "HSE06 band edges of a bulk crystal in our DFT code (33 atoms): 19 s on 60 vCPUs (AMD EPYC).", "r²SCAN+rVV10 relaxation of a slab in our DFT code, 7 runs (132 to 312 atoms): 127 to 2,718 s each on 16 vCPUs (AMD EPYC, Intel Xeon).", "r²SCAN+rVV10 single point of a slab in our DFT code, 7 runs (132 to 312 atoms): 70 to 517 s each on 16 vCPUs (AMD EPYC, Intel Xeon).", "HSE06 band edges of GaN, at listed points and over the zone, in our DFT code (2 atoms): 10 s on 16 vCPUs (Intel Xeon).", "HSE06 band edges of Bi₁₂GeO₂₀, at listed points and over the zone, in our DFT code (33 atoms): 41 s on 16 vCPUs (AMD EPYC).", "HSE06 band edges of Bi₁₂GeO₂₀ over the zone, without and with spin–orbit coupling, each started from r²SCAN, in our DFT code (33 atoms): 782 s on 16 vCPUs (Intel Xeon)."]}